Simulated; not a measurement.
{"series": "Adsorption of ammonia and the primary amines, RNH2, on bare CoSi₂(111), ending in a Si–Co–Si trilayer", "what_changes": "the group R", "about": "These values are gathered from the members' own records, and the series may have further members that aren't given here. A pair of members is compared in the methods that have both. The methods disagree on it if two put it in opposite orders, each by more than any stated margin, and it's otherwise too close to tell if one is within that margin. Signs are counted likewise. A percentage is null where the mean size is within the margin. Agreement between methods doesn't show that they're right.", "quantities": [{"quantity": "adsorption energy, in eV", "methods_and_checks": ["Plane-wave PAW DFT, with one adsorbate in a periodic slab's cell. A learned potential proposed the poses, r²SCAN+rVV10 relaxed the best, and the other functionals took its lowest structure, which they relaxed again on metals and left as it was elsewhere, so another form may be lower in them. Each value is for the lowest structure found in which the adsorbate stays whole, counted from the clean slab and the free adsorbate, and is negative for binding. A member that reacted in every start, or in effect in its lowest structure, is missing. Reactions weren't searched for and no barrier was calculated, so a member with no remark on a lower product may be only metastable too. Members can also differ in their cell, as each one's coverage shows, and unlike surfaces in their slab's thickness and in how fully they're ended."], "members": [{"member": "NH3", "note": "0.9 per nm²; N bonded to the surface's Si at 1.95 Å; its class is unchecked against measurements", "r²SCAN+rVV10": -1.19, "rev-vdW-DF2": -0.97, "vdW-DF2": -0.53, "RPBE": -0.6}, {"member": "MeNH2", "note": "0.9 per nm²; N bonded to the surface's Si at 1.94 Å; its class is unchecked against measurements", "r²SCAN+rVV10": -1.48, "rev-vdW-DF2": -1.26, "vdW-DF2": -0.8, "RPBE": -0.72}, {"member": "EtNH2", "note": "0.9 per nm²; N bonded to the surface's Si at 1.94 Å; its class is unchecked against measurements", "r²SCAN+rVV10": -1.54, "rev-vdW-DF2": -1.31, "vdW-DF2": -0.84}, {"member": "tBuNH2", "note": "0.9 per nm²; N bonded to the surface's Si at 1.97 Å; its class is unchecked against measurements", "r²SCAN+rVV10": -1.48, "rev-vdW-DF2": -1.27, "vdW-DF2": -0.77}, {"member": "aniline", "note": "0.9 per nm²; N bonded to the surface's Si at 1.99 Å; its class is unchecked against measurements", "r²SCAN+rVV10": -1.3, "rev-vdW-DF2": -1.09, "vdW-DF2": -0.65}], "agreement": {"margin": 0.05, "all methods": {"on_each_member's_sign": {"agree": 5, "disagree": 0}, "on_each_pair's_order": {"agree": 7, "disagree": 0, "too_close_to_tell": 3}}, "rev-vdW-DF2 against r²SCAN+rVV10": {"on_each_member's_sign": {"agree": 5, "disagree": 0}, "on_each_pair's_order": {"agree": 7, "disagree": 0, "too_close_to_tell": 3}, "mean_difference": 0.218, "mean_absolute_difference_as_percent_of_the_mean_size": 15.6, "mean_absolute_difference_in_changes_between_members_as_percent_of_their_mean_size": 5.7}, "vdW-DF2 against r²SCAN+rVV10": {"on_each_member's_sign": {"agree": 5, "disagree": 0}, "on_each_pair's_order": {"agree": 8, "disagree": 0, "too_close_to_tell": 2}, "mean_difference": 0.68, "mean_absolute_difference_as_percent_of_the_mean_size": 48.6, "mean_absolute_difference_in_changes_between_members_as_percent_of_their_mean_size": 18.2}, "RPBE against r²SCAN+rVV10": {"on_each_member's_sign": {"agree": 2, "disagree": 0}, "on_each_pair's_order": {"agree": 1, "disagree": 0}, "mean_difference": 0.675, "mean_absolute_difference_as_percent_of_the_mean_size": 50.6, "mean_absolute_difference_in_changes_between_members_as_percent_of_their_mean_size": 58.6}}}]}